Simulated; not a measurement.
{"series": "The (111) films of AuAl2 (fluorite) with both faces ending in Al that, as cut, lies 0.87 Å above the next layer, of Au", "what_changes": "the thickness", "about": "These values are gathered from the members' own records, and the series may have further members that aren't given here. A pair of members is compared in the methods that have both. The methods disagree on it if two put it in opposite orders, each by more than any stated margin, and it's otherwise too close to tell if one is within that margin. Signs are counted likewise. A percentage is null where the mean size is within the margin. Agreement between methods doesn't show that they're right.", "quantities": [{"quantity": "the ballistic conductance per area along [10-1], in 1/(fΩ m²)", "methods_and_checks": ["Plane-wave DFT in VASP, for perfect, free-standing cuts through the crystal, relaxed in r²SCAN in their shortest repeat, and scaled to each other method's lattice. PBEsol+SOC has spin–orbit coupling. Sizes are nominal. The ballistic conductance counts the open channels at 300 K, and isn't a resistivity. It hasn't been checked against measurements."], "members": [{"member": "0.35 nm, of Al2Au", "r²SCAN": 1.03, "PBEsol": 1.04, "RPBE": 0.995, "PBEsol+SOC": 1.03}, {"member": "0.69 nm, of Al4Au2", "r²SCAN": 0.845, "PBEsol": 0.84, "RPBE": 0.775, "PBEsol+SOC": 0.808}, {"member": "1.04 nm, of Al6Au3", "r²SCAN": 0.688, "PBEsol": 0.709, "RPBE": 0.682, "PBEsol+SOC": 0.646}, {"member": "1.73 nm, of Al10Au5", "r²SCAN": 0.604, "PBEsol": 0.613, "RPBE": 0.608, "PBEsol+SOC": 0.519}, {"member": "3.12 nm, of Al18Au9", "r²SCAN": 0.622, "PBEsol": 0.616, "RPBE": 0.594, "PBEsol+SOC": 0.564}], "agreement": {"margin": 0.02, "all methods": {"on_each_member's_sign": {"agree": 5, "disagree": 0}, "on_each_pair's_order": {"agree": 9, "disagree": 0, "too_close_to_tell": 1}}, "PBEsol against r²SCAN": {"on_each_member's_sign": {"agree": 5, "disagree": 0}, "on_each_pair's_order": {"agree": 9, "disagree": 0, "too_close_to_tell": 1}, "mean_difference": 0.0058, "mean_absolute_difference_as_percent_of_the_mean_size": 1.3, "mean_absolute_difference_in_changes_between_members_as_percent_of_their_mean_size": 6.4}, "RPBE against r²SCAN": {"on_each_member's_sign": {"agree": 5, "disagree": 0}, "on_each_pair's_order": {"agree": 9, "disagree": 0, "too_close_to_tell": 1}, "mean_difference": -0.027, "mean_absolute_difference_as_percent_of_the_mean_size": 3.8, "mean_absolute_difference_in_changes_between_members_as_percent_of_their_mean_size": 16.5}, "PBEsol+SOC against r²SCAN": {"on_each_member's_sign": {"agree": 5, "disagree": 0}, "on_each_pair's_order": {"agree": 9, "disagree": 0, "too_close_to_tell": 1}, "mean_difference": -0.0444, "mean_absolute_difference_as_percent_of_the_mean_size": 5.9, "mean_absolute_difference_in_changes_between_members_as_percent_of_their_mean_size": 17.8}}}, {"quantity": "the ballistic conductance per area along [1-21], in 1/(fΩ m²)", "methods_and_checks": ["Plane-wave DFT in VASP, for perfect, free-standing cuts through the crystal, relaxed in r²SCAN in their shortest repeat, and scaled to each other method's lattice. PBEsol+SOC has spin–orbit coupling. Sizes are nominal. The ballistic conductance counts the open channels at 300 K, and isn't a resistivity. It hasn't been checked against measurements."], "members": [{"member": "0.35 nm, of Al2Au", "r²SCAN": 0.991, "PBEsol": 1.0, "RPBE": 0.965, "PBEsol+SOC": 0.989}, {"member": "0.69 nm, of Al4Au2", "r²SCAN": 0.838, "PBEsol": 0.831, "RPBE": 0.763, "PBEsol+SOC": 0.791}, {"member": "1.04 nm, of Al6Au3", "r²SCAN": 0.699, "PBEsol": 0.714, "RPBE": 0.689, "PBEsol+SOC": 0.649}, {"member": "1.73 nm, of Al10Au5", "r²SCAN": 0.623, "PBEsol": 0.629, "RPBE": 0.626, "PBEsol+SOC": 0.528}, {"member": "3.12 nm, of Al18Au9", "r²SCAN": 0.631, "PBEsol": 0.629, "RPBE": 0.608, "PBEsol+SOC": 0.564}], "agreement": {"margin": 0.02, "all methods": {"on_each_member's_sign": {"agree": 5, "disagree": 0}, "on_each_pair's_order": {"agree": 9, "disagree": 0, "too_close_to_tell": 1}}, "PBEsol against r²SCAN": {"on_each_member's_sign": {"agree": 5, "disagree": 0}, "on_each_pair's_order": {"agree": 9, "disagree": 0, "too_close_to_tell": 1}, "mean_difference": 0.0042, "mean_absolute_difference_as_percent_of_the_mean_size": 1.0, "mean_absolute_difference_in_changes_between_members_as_percent_of_their_mean_size": 5.8}, "RPBE against r²SCAN": {"on_each_member's_sign": {"agree": 5, "disagree": 0}, "on_each_pair's_order": {"agree": 9, "disagree": 0, "too_close_to_tell": 1}, "mean_difference": -0.0262, "mean_absolute_difference_as_percent_of_the_mean_size": 3.6, "mean_absolute_difference_in_changes_between_members_as_percent_of_their_mean_size": 18.2}, "PBEsol+SOC against r²SCAN": {"on_each_member's_sign": {"agree": 5, "disagree": 0}, "on_each_pair's_order": {"agree": 9, "disagree": 0, "too_close_to_tell": 1}, "mean_difference": -0.0522, "mean_absolute_difference_as_percent_of_the_mean_size": 6.9, "mean_absolute_difference_in_changes_between_members_as_percent_of_their_mean_size": 21.8}}}, {"quantity": "the excess energy over the bulk and any surplus element, for the nominal surface, as a mean of both faces, in J/m²", "methods_and_checks": ["Plane-wave DFT in VASP, for perfect, free-standing cuts through the crystal, relaxed in r²SCAN in their shortest repeat, and scaled to each other method's lattice. PBEsol+SOC has spin–orbit coupling. Sizes are nominal. The ballistic conductance counts the open channels at 300 K, and isn't a resistivity. It hasn't been checked against measurements."], "members": [{"member": "0.35 nm, of Al2Au", "r²SCAN": 0.97, "PBEsol": 1.01, "RPBE": 0.73}, {"member": "0.69 nm, of Al4Au2", "r²SCAN": 1.19, "PBEsol": 1.19, "RPBE": 0.91}, {"member": "1.04 nm, of Al6Au3", "r²SCAN": 1.23, "PBEsol": 1.23, "RPBE": 0.96}, {"member": "1.73 nm, of Al10Au5", "r²SCAN": 1.21, "PBEsol": 1.21, "RPBE": 0.94}, {"member": "3.12 nm, of Al18Au9", "r²SCAN": 1.23, "PBEsol": 1.23, "RPBE": 0.96}], "agreement": {"margin": 0.03, "all methods": {"on_each_member's_sign": {"agree": 5, "disagree": 0}, "on_each_pair's_order": {"agree": 6, "disagree": 0, "too_close_to_tell": 4}}, "PBEsol against r²SCAN": {"on_each_member's_sign": {"agree": 5, "disagree": 0}, "on_each_pair's_order": {"agree": 6, "disagree": 0, "too_close_to_tell": 4}, "mean_difference": 0.008, "mean_absolute_difference_as_percent_of_the_mean_size": 0.7, "mean_absolute_difference_in_changes_between_members_as_percent_of_their_mean_size": 14.3}, "RPBE against r²SCAN": {"on_each_member's_sign": {"agree": 5, "disagree": 0}, "on_each_pair's_order": {"agree": 6, "disagree": 0, "too_close_to_tell": 4}, "mean_difference": -0.266, "mean_absolute_difference_as_percent_of_the_mean_size": 22.8, "mean_absolute_difference_in_changes_between_members_as_percent_of_their_mean_size": 14.3}}}]}